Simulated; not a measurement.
{"formula": "LaAt3", "space_group": "Cmcm", "property": "band gap", "method": {"name": "HSE06, without phonons or spin–orbit coupling, but for the values that name the coupling", "program": "dft", "known_error": "We have no test against measurement on compounds of Po or At, and in our tests on 56 of Tl, Pb or Bi, HSE06 without spin–orbit coupling missed the measured gap by 0.5 eV on average, and was usually too wide."}, "notes": ["HSE06's band edges were sought on its k-mesh, at points where the ground state's bands lie at or near their edges, and where its own levels pointed to a narrower gap. So a place that symmetry doesn't fix is usually taken from those bands, and is only rough.", "The change that spin–orbit coupling makes to the gap is from HSE06 made self-consistent with it.", "In our tests on 16 gaps under 4 eV, HSE06 with the coupling was 0.2 eV narrower than measured on average, and it can be 1 eV narrower in an ionic crystal.", "Coordinates of k are in the reciprocal axes of the conventional cell.", "The remaining notes are on the crystal's structure and ground state.", "Nearly all the compounds of At from which the hull is built are copies of like elements' compounds, so a missing competing phase is likelier than usual.", "Spin–orbit coupling, left out unless a result names it, is strong in At. In our r²SCAN tests it raised four astatides' formation energies by 0.2 eV per At atom, lowered KAtF₄'s by as much, and narrowed the astatides' gaps by up to 0.9 eV."], "structure": {"cell": {"a": 4.491, "b": 14.499, "c": 10.371}, "sites": [["La", "4c", 0, 0.2427, 0.25], ["At", "4c", 0, 0.5772, 0.25], ["At", "8f", 0, 0.1428, 0.5644]], "relaxed_in": "r²SCAN+rVV10", "starting_structure": "a guess, made by putting other elements into another crystal's structure, with its cell estimated from like compounds, by learned potentials and a fit to DFT's volumes"}, "values": {"band_gap_eV": 2.16, "gap_type": "indirect", "valence_top_at": "Γ", "conduction_bottom_at": "zone-boundary point k = (0, 1, 0)", "least_direct_gap_eV": 2.37, "least_direct_gap_at": "near k = (0, 0.49, 0)", "band_gap_with_spin_orbit_eV": 1.33, "least_direct_gap_with_spin_orbit_eV": 1.65}, "ground_state": {"method": "r²SCAN+rVV10", "program": "dft", "energy_above_hull_meV_per_atom": 0, "band_gap_eV": 1.77, "band_gap_with_spin_orbit_eV": 1.04, "magnetic_order": "none"}, "run_times": {"this_property": ["HSE06 single point with band energies, 2 runs (8 atoms): 16 s (12 k-points, bands at 1 k-point) and 48 s (45 k-points, bands at 6 k-points) on 16 vCPUs (Intel Xeon).", "HSE06+SOC single point with band energies (8 atoms, 12 k-points, bands at 1 k-point): 2.9 min on 32 vCPUs (Intel Xeon).", "Together these used 1.8 vCPU-hours."]}}